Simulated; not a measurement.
{"material": "P6₃/mmc Ti₂AlC(0001) on Pmn2₁ Cu₂HgSiS₄(010)", "family": "metals on semiconductors and insulators", "design": {"substrate": "Cu2HgSiS4", "film": "Ti2AlC", "fit": 1}, "method": "One abrupt interface between two stoichiometric slabs in vacuum, at 0 K, with the film strained to the substrate. Indices are on the axes of each space group's standard setting. Each crystal was relaxed beforehand in r²SCAN+rVV10 in VASP. The learned potential PET-MAD ranked its faces and endings, and with D3 chose the arrangement, and but for magnetic metals and some other magnets set the film's thinning and inner displacements and each slab's far face, which DFT holds as they are. r²SCAN+rVV10 in our DFT code (PAW, 480 eV, dipole correction) relaxed up to 6 Å on each side of the interface, and the same atoms of each slab alone, for up to three pairs of endings. The values are those of the pair with the highest work of separation less the cost of its two cuts, which is the potential's less what the bare slabs gain in DFT. Band edges are those of the unstrained bulk crystals in HSE06, plus any spin–orbit shift from r²SCAN in VASP, lined up by the atoms' potentials in each slab's middle, and followed to the interface along any field there.", "check_against_measurements": {"summary": "The barriers were compared with published measurements on 249 pairs, whatever face was measured and with a pair's two barriers related by its measured gap, and were 0.45 eV off for electrons and 0.53 for holes (root mean square), with the largest misses on wide gaps. Their differences between two substrates under one metal beat predicting none, though for electrons only narrowly without the gaps of over 5 eV, but those between two metals on one substrate didn't: they were 0.44 eV off against 0.38, though 70% of those measured at 0.2 eV or more had the right sign. The works were compared with those of 62 pairs, mostly from liquid drops on ceramics or glass and then raised by 28% (the median by which the solid metals' calculated surface energies exceed their liquids' measured surface tensions), and were 0.76 J/m² too high on average, most of all on nitrides, SiC and diamond, and their differences were worse than predicting none (1.04 against 0.54 J/m²). The dipole is unchecked. Where two metals' barriers were calculated to differ by 0.65 eV or more, the measured difference was typically a third of that, so a ranking of metals is the calculation's, and may not hold in real contacts. The 25 electron barriers that were calculated at 0.6 eV or less, with 1.5 eV or more for holes, were 0.5 eV too low on average. About a fifth of the library was added after this comparison: most of its magnets, ordered alloys and semimetals, every crystal of over 24 atoms, and those with Pr, Nd or a noble gas. Eleven electron barriers with those metals, seven of them Cr's, were then 0.77 eV off, or 0.43 without Cr on BN, which was 2.2 eV too low. Three more were stopped unfinished.", "properties": {"electron barrier": {"bar": "missed, with an error in a change of substrate of 0.63 eV, against a bar of 0.40 and 1.31 for predicting no change", "least_change_taken_as_resolved": "0.65 eV"}, "hole barrier": {"bar": "missed, with an error in a change of substrate of 0.80 eV, against a bar of 0.40 and 1.71 for predicting no change", "least_change_taken_as_resolved": "0.8 eV"}}, "failed": {"a barrier's change between two metals on one substrate": "an error of 0.44 eV, against a bar of 0.40 and 0.38 for predicting no change", "work of separation": "an error in a change of 1.04 J/m², against a bar of 0.45 and 0.54 for predicting no change"}}, "known_limit": "Against measurements of liquid metals on crystals with a gap, this method's works of separation did worse than predicting no change. They are those of ideal, clean faces, and can be many times the measured ones, above all on diamond, SiC and nitrides.", "warnings": ["Nothing tests how far the two crystals would react in time, or whether this interface could be grown. Other faces, endings or oxygen contents can give very different values."], "caution": "Some of these results are doubtful; see the notes after them.", "substrate": {"formula": "Cu2HgSiS4", "space_group": "Pmn2_1", "lattice_lengths_A": [7.58, 6.42, 6.249], "face": "(010)", "cells_in_the_ending": 1, "outer_planes_before_relaxing": "Cu₂S₂, SiS at 0.9 Å, HgS at 1.2 Å", "on_the_relaxed_bare_face": "each element's outermost atom lies at a depth of 0.0 Å for S, 0.8 Å for Cu, 1.0 Å for Si and 1.2 Å for Hg", "hse06_gap_eV": 1.64, "r2scan_rvv10_gap_without_spin_orbit_coupling_eV": 0.74, "spin_orbit_coupling_included": true, "bare_ionisation_energy_eV": 5.92, "bare_electron_affinity_eV": 4.28}, "film": {"formula": "Ti2AlC", "space_group": "P6_3/mmc", "lattice_lengths_A": [3.052, 3.052, 13.682], "face": "(0001)", "cells_in_the_ending": 1, "outer_planes_before_relaxing": "Ti, C at 1.1 Å, Ti at 2.3 Å", "on_the_relaxed_bare_face": "each element's outermost atom lies at a depth of 0.0 Å for Ti, 1.1 Å for C and 4.6 Å for Al", "note": "The lattice lengths are the unstrained crystal's, and the bare levels the strained film's.", "bare_work_function_eV": 4.8}, "fit": "12 cells of Ti₂AlC(0001) on 2 of Cu₂HgSiS₄(010), with [11-20] along [001], in 94.7 Å² and 224 atoms; the film is strained by +2.4% and −4.4% in the plane and +0.8% along its normal", "values": {"electron_barrier_eV": 0.59, "hole_barrier_eV": 1.05, "work_of_separation_J_per_m2": 3.03, "shortest_distance_across_A": 2.33, "interface_dipole_eV": -0.07}, "standard_errors": {}, "definitions": {"electron_barrier_eV": "The substrate's conduction edge less the Fermi level.", "hole_barrier_eV": "The Fermi level less the substrate's valence edge.", "work_of_separation_J_per_m2": "The energy to part the interface into two relaxed slabs, with the film still strained.", "shortest_distance_across_A": "The shortest distance between an atom of the substrate and one of the film.", "interface_dipole_eV": "How far joining raises the film's levels against the substrate's, from where a common vacuum level puts them."}, "search": ["the learned potential PET-MAD, with D3's dispersion, relaxed 32 placings of 2 pairs of endings, and has a work of separation of 3.26 J/m² for this one", "Cu₂HgSiS₄ ends, before relaxing and in one cell of its face, in Cu₂S₂, SiS at 0.9 Å, HgS at 1.2 Å", "Ti₂AlC ends, before relaxing and in one cell of its face, in Ti, C at 1.1 Å, Ti at 2.3 Å"], "other_endings": [], "bonding": "shortest distance across 2.33 Å (Ti–S, the film's atom first); contacts within 1.17 times their covalent radii and 0.7 Å of both atoms' shortest: Ti–S 19.0 per nm² at 2.33–2.72 Å, Ti–Cu 12.7 per nm² at 2.52–2.95 Å, Ti–Hg 2.1 per nm² at 2.85–3.05 Å, Ti–Si 1.1 per nm² at 3.10 Å", "structure": {"cell_A": [[6.249, 0.0, 0.0], [0.0, 15.16, 0.0], [0.0, 0.0, 50.4]], "symbols": "S S Cu Cu S Si Hg S S Hg Si S Cu Cu S S S S Cu Cu S Si Hg S S Hg Si S Cu Cu S S S S Cu Cu S Si Hg S S Hg Si S Cu Cu S S S S Cu Cu S Si Hg S S Hg Si S Cu Cu S S S S Cu Cu S Si Hg S S Hg Si S Cu Cu S S S S Cu Cu S Si Hg S S Hg Si S Cu Cu S S S S Cu Cu S Si Hg S S Hg Si S Cu Cu S S S S Cu Cu S Si Hg S S Hg Si S Cu Cu S S Al Ti C Ti Al Ti C Ti Al Ti C Ti Al Ti C Ti Al Ti C Ti Al Ti C Ti Al Ti C Ti Al Ti C Ti Al Ti C Ti Al Ti C Ti Al Ti C Ti Al Ti C Ti Al Ti C Ti Al Ti C Ti Al Ti C Ti Al Ti C Ti Al Ti C Ti Al Ti C Ti Al Ti C Ti Al Ti C Ti Al Ti C Ti Al Ti C Ti Al Ti C Ti Al Ti C Ti", "substrate_atoms": 128, "positions_from_the_learned_potential_A": [[5.37, 1.7, 6.59], [5.36, 5.9, 6.58], [3.3, 1.82, 7.35], [3.29, 5.77, 7.35], [2.04, 0.01, 7.22], [6.17, 0.01, 7.59], [6.19, 3.81, 7.77], [2.5, 3.79, 7.98], [5.73, 0.0, 9.72], [3.18, 0.0, 9.68], [3.1, 3.8, 10.04], [5.23, 3.79, 10.2], [0.0, 1.87, 10.9], [0.0, 5.71, 10.9], [2.28, 2.07, 11.01], [2.28, 5.52, 11.01], [5.4, 1.69, 13.03], [5.4, 5.89, 13.03], [3.13, 1.91, 13.13], [3.13, 5.67, 13.13], [2.11, 0.0, 13.86], [6.22, 0.0, 14.06], [0.04, 3.79, 14.24], [2.58, 3.79, 14.31], [5.7, 0.0, 16.14], [3.17, 0.0, 16.21], [3.1, 3.79, 16.39], [5.23, 3.79, 16.59], [0.01, 1.88, 17.32], [0.01, 5.7, 17.32], [2.28, 2.1, 17.42], [2.28, 5.48, 17.42], [5.4, 1.69, 19.45], [5.4, 5.89, 19.45], [3.13, 1.91, 19.55], [3.13, 5.67, 19.55], [2.11, 0.0, 20.28], [6.22, 0.0, 20.48], [0.04, 3.79, 20.66], [2.58, 3.79, 20.73], [5.7, 0.0, 22.56], [3.17, 0.0, 22.63], [3.1, 3.79, 22.81], [5.23, 3.79, 23.01], [0.01, 1.88, 23.74], [0.01, 5.7, 23.74], [2.28, 2.1, 23.84], [2.28, 5.48, 23.84], [5.3, 1.73, 25.88], [5.42, 5.92, 25.78], [3.02, 2.07, 25.99], [3.15, 6.04, 25.93], [1.95, 15.08, 26.55], [6.06, 15.03, 26.7], [0.27, 3.78, 26.68], [2.72, 4.1, 27.2], [5.14, 14.65, 28.57], [2.86, 1.0, 28.58], [2.92, 3.33, 29.22], [4.53, 3.85, 30.56], [4.81, 0.62, 30.45], [0.14, 6.05, 30.32], [1.22, 0.59, 30.73], [1.34, 3.97, 30.53], [5.37, 9.28, 6.59], [5.36, 13.48, 6.58], [3.3, 9.4, 7.35], [3.29, 13.35, 7.35], [2.04, 7.59, 7.22], [6.17, 7.59, 7.59], [6.19, 11.39, 7.77], [2.5, 11.37, 7.98], [5.73, 7.58, 9.72], [3.18, 7.58, 9.68], [3.1, 11.38, 10.04], [5.23, 11.37, 10.2], [0.0, 9.45, 10.9], [0.0, 13.29, 10.9], [2.28, 9.65, 11.01], [2.28, 13.1, 11.01], [5.4, 9.27, 13.03], [5.4, 13.47, 13.03], [3.13, 9.49, 13.13], [3.13, 13.25, 13.13], [2.11, 7.58, 13.86], [6.22, 7.58, 14.06], [0.04, 11.37, 14.24], [2.58, 11.37, 14.31], [5.7, 7.58, 16.14], [3.17, 7.58, 16.21], [3.1, 11.37, 16.39], [5.23, 11.37, 16.59], [0.01, 9.46, 17.32], [0.01, 13.28, 17.32], [2.28, 9.68, 17.42], [2.28, 13.06, 17.42], [5.4, 9.27, 19.45], [5.4, 13.47, 19.45], [3.13, 9.49, 19.55], [3.13, 13.25, 19.55], [2.11, 7.58, 20.28], [6.22, 7.58, 20.48], [0.04, 11.37, 20.66], [2.58, 11.37, 20.73], [5.7, 7.58, 22.56], [3.17, 7.58, 22.63], [3.1, 11.37, 22.81], [5.23, 11.37, 23.01], [0.01, 9.46, 23.74], [0.01, 13.28, 23.74], [2.28, 9.68, 23.84], [2.28, 13.06, 23.84], [5.42, 9.36, 25.94], [5.3, 13.36, 25.72], [3.11, 9.4, 26.04], [3.01, 13.1, 26.03], [2.08, 7.67, 27.13], [6.21, 7.62, 26.85], [5.53, 11.44, 28.0], [2.86, 11.39, 27.53], [5.26, 7.18, 28.71], [2.72, 7.19, 29.96], [1.56, 11.88, 29.2], [4.57, 10.25, 30.73], [6.07, 8.48, 30.31], [6.14, 13.29, 30.14], [1.46, 10.15, 30.63], [3.07, 13.1, 30.58], [1.41, 0.47, 43.82], [6.09, 14.82, 41.57], [1.41, 13.99, 40.41], [1.4, 0.53, 39.25], [6.09, 14.87, 36.99], [1.4, 0.51, 34.71], [1.42, 13.96, 33.52], [6.09, 14.81, 32.42], [2.97, 2.99, 43.82], [1.4, 2.19, 41.57], [2.97, 1.36, 40.41], [2.97, 3.05, 39.25], [1.4, 2.23, 36.99], [2.95, 3.05, 34.74], [2.94, 1.37, 33.55], [1.38, 2.22, 32.42], [4.53, 0.47, 43.82], [2.97, 14.82, 41.57], [4.53, 13.99, 40.41], [4.53, 0.53, 39.25], [2.97, 14.87, 36.99], [4.51, 0.51, 34.71], [4.51, 13.97, 33.54], [2.94, 14.84, 32.31], [6.1, 2.99, 43.82], [4.53, 2.19, 41.57], [6.09, 1.36, 40.41], [6.09, 3.05, 39.25], [4.53, 2.23, 36.99], [6.08, 3.05, 34.75], [6.08, 1.37, 33.57], [4.5, 2.21, 32.45], [1.41, 5.52, 43.82], [6.09, 4.71, 41.57], [1.41, 3.88, 40.41], [1.4, 5.58, 39.25], [6.09, 4.76, 36.99], [1.41, 5.6, 34.73], [1.4, 3.9, 33.62], [6.08, 4.69, 32.46], [2.97, 8.05, 43.82], [1.4, 7.24, 41.57], [2.97, 6.41, 40.41], [2.97, 8.11, 39.25], [1.4, 7.29, 36.99], [2.98, 8.09, 34.74], [2.97, 6.41, 33.53], [1.38, 7.25, 32.45], [4.53, 5.52, 43.82], [2.97, 4.71, 41.57], [4.53, 3.88, 40.41], [4.53, 5.58, 39.25], [2.97, 4.76, 36.99], [4.51, 5.6, 34.73], [4.5, 3.89, 33.63], [2.95, 4.69, 32.36], [6.1, 8.05, 43.82], [4.53, 7.24, 41.57], [6.09, 6.41, 40.41], [6.09, 8.11, 39.25], [4.53, 7.29, 36.99], [6.1, 8.1, 34.76], [6.09, 6.41, 33.6], [4.58, 7.25, 32.41], [1.41, 10.57, 43.82], [6.09, 9.77, 41.57], [1.41, 8.94, 40.41], [1.4, 10.63, 39.25], [6.09, 9.81, 36.99], [1.42, 10.65, 34.73], [1.42, 8.92, 33.62], [6.11, 9.78, 32.48], [2.97, 13.1, 43.82], [1.4, 12.29, 41.57], [2.97, 11.46, 40.41], [2.97, 13.16, 39.25], [1.4, 12.34, 36.99], [2.97, 13.15, 34.68], [2.98, 11.46, 33.52], [1.41, 12.26, 32.28], [4.53, 10.57, 43.82], [2.97, 9.77, 41.57], [4.53, 8.94, 40.41], [4.53, 10.63, 39.25], [2.97, 9.81, 36.99], [4.54, 10.64, 34.73], [4.55, 8.91, 33.62], [3.0, 9.75, 32.43], [6.1, 13.1, 43.82], [4.53, 12.29, 41.57], [6.09, 11.46, 40.41], [6.09, 13.16, 39.25], [4.53, 12.34, 36.99], [6.09, 13.16, 34.7], [6.11, 11.47, 33.56], [4.54, 12.25, 32.31]], "relaxed_positions_A": [[5.37, 1.7, 6.59], [5.36, 5.9, 6.58], [3.3, 1.82, 7.35], [3.29, 5.77, 7.35], [2.04, 0.01, 7.22], [6.17, 0.01, 7.59], [6.19, 3.81, 7.77], [2.5, 3.79, 7.98], [5.73, 0.0, 9.72], [3.18, 0.0, 9.68], [3.1, 3.8, 10.04], [5.23, 3.79, 10.2], [0.0, 1.87, 10.9], [0.0, 5.71, 10.9], [2.28, 2.07, 11.01], [2.28, 5.52, 11.01], [5.4, 1.69, 13.03], [5.4, 5.89, 13.03], [3.13, 1.91, 13.13], [3.13, 5.67, 13.13], [2.11, 0.0, 13.86], [6.22, 0.0, 14.06], [0.04, 3.79, 14.24], [2.58, 3.79, 14.31], [5.7, 0.0, 16.14], [3.17, 0.0, 16.21], [3.1, 3.79, 16.39], [5.23, 3.79, 16.59], [0.01, 1.88, 17.32], [0.01, 5.7, 17.32], [2.28, 2.1, 17.42], [2.28, 5.48, 17.42], [5.4, 1.69, 19.45], [5.4, 5.89, 19.45], [3.13, 1.91, 19.55], [3.13, 5.67, 19.55], [2.11, 0.0, 20.28], [6.22, 0.0, 20.48], [0.04, 3.79, 20.66], [2.58, 3.79, 20.73], [5.7, 0.0, 22.56], [3.17, 0.0, 22.63], [3.1, 3.79, 22.81], [5.23, 3.79, 23.01], [0.01, 1.88, 23.74], [0.01, 5.7, 23.74], [2.28, 2.1, 23.84], [2.28, 5.48, 23.84], [5.31, 1.73, 25.89], [5.4, 5.95, 25.76], [3.0, 2.03, 26.01], [3.12, 5.99, 25.94], [1.97, 15.1, 26.61], [6.08, 15.04, 26.72], [0.2, 3.84, 26.69], [2.71, 4.07, 27.2], [5.13, 14.63, 28.58], [2.94, 1.0, 28.72], [2.89, 3.37, 29.26], [4.57, 3.82, 30.58], [4.95, 0.62, 30.45], [0.05, 6.06, 30.34], [1.16, 0.68, 30.75], [1.4, 4.18, 30.62], [5.37, 9.28, 6.59], [5.36, 13.48, 6.58], [3.3, 9.4, 7.35], [3.29, 13.35, 7.35], [2.04, 7.59, 7.22], [6.17, 7.59, 7.59], [6.19, 11.39, 7.77], [2.5, 11.37, 7.98], [5.73, 7.58, 9.72], [3.18, 7.58, 9.68], [3.1, 11.38, 10.04], [5.23, 11.37, 10.2], [0.0, 9.45, 10.9], [0.0, 13.29, 10.9], [2.28, 9.65, 11.01], [2.28, 13.1, 11.01], [5.4, 9.27, 13.03], [5.4, 13.47, 13.03], [3.13, 9.49, 13.13], [3.13, 13.25, 13.13], [2.11, 7.58, 13.86], [6.22, 7.58, 14.06], [0.04, 11.37, 14.24], [2.58, 11.37, 14.31], [5.7, 7.58, 16.14], [3.17, 7.58, 16.21], [3.1, 11.37, 16.39], [5.23, 11.37, 16.59], [0.01, 9.46, 17.32], [0.01, 13.28, 17.32], [2.28, 9.68, 17.42], [2.28, 13.06, 17.42], [5.4, 9.27, 19.45], [5.4, 13.47, 19.45], [3.13, 9.49, 19.55], [3.13, 13.25, 19.55], [2.11, 7.58, 20.28], [6.22, 7.58, 20.48], [0.04, 11.37, 20.66], [2.58, 11.37, 20.73], [5.7, 7.58, 22.56], [3.17, 7.58, 22.63], [3.1, 11.37, 22.81], [5.23, 11.37, 23.01], [0.01, 9.46, 23.74], [0.01, 13.28, 23.74], [2.28, 9.68, 23.84], [2.28, 13.06, 23.84], [5.41, 9.39, 25.93], [5.32, 13.38, 25.73], [3.1, 9.45, 26.03], [3.01, 13.11, 26.04], [2.1, 7.69, 27.07], [6.22, 7.65, 26.82], [5.55, 11.41, 28.02], [2.86, 11.42, 27.58], [5.29, 7.22, 28.68], [2.8, 7.31, 30.0], [1.54, 11.88, 29.28], [4.57, 10.24, 30.76], [6.07, 8.44, 30.37], [6.01, 13.2, 30.17], [1.46, 10.14, 30.65], [3.08, 13.12, 30.6], [1.42, 0.49, 43.87], [6.11, 14.85, 41.62], [1.42, 14.02, 40.46], [1.42, 0.55, 39.3], [6.1, 14.89, 37.04], [1.43, 0.5, 34.76], [1.43, 13.97, 33.55], [6.1, 14.81, 32.47], [2.99, 3.02, 43.87], [1.42, 2.22, 41.62], [2.98, 1.38, 40.46], [2.98, 3.08, 39.3], [1.42, 2.26, 37.04], [2.97, 3.04, 34.79], [2.97, 1.35, 33.57], [1.4, 2.21, 32.49], [4.55, 0.49, 43.87], [2.98, 14.85, 41.62], [4.54, 14.02, 40.46], [4.54, 0.55, 39.3], [2.98, 14.89, 37.04], [4.52, 0.5, 34.75], [4.52, 13.97, 33.57], [2.96, 14.83, 32.36], [6.11, 3.02, 43.87], [4.54, 2.22, 41.62], [6.11, 1.38, 40.46], [6.1, 3.08, 39.3], [4.54, 2.26, 37.04], [6.11, 3.04, 34.8], [6.11, 1.35, 33.63], [4.54, 2.18, 32.49], [1.42, 5.55, 43.87], [6.11, 4.74, 41.62], [1.42, 3.91, 40.46], [1.42, 5.61, 39.3], [6.1, 4.79, 37.04], [1.44, 5.59, 34.78], [1.42, 3.9, 33.68], [6.09, 4.69, 32.53], [2.99, 8.07, 43.87], [1.42, 7.27, 41.62], [2.98, 6.44, 40.46], [2.98, 8.13, 39.3], [1.42, 7.31, 37.04], [2.98, 8.08, 34.76], [2.99, 6.4, 33.55], [1.37, 7.23, 32.46], [4.55, 5.55, 43.87], [2.98, 4.74, 41.62], [4.54, 3.91, 40.46], [4.54, 5.61, 39.3], [2.98, 4.79, 37.04], [4.53, 5.59, 34.78], [4.53, 3.87, 33.68], [3.0, 4.67, 32.45], [6.11, 8.07, 43.87], [4.54, 7.27, 41.62], [6.11, 6.44, 40.46], [6.1, 8.13, 39.3], [4.54, 7.31, 37.04], [6.11, 8.09, 34.8], [6.1, 6.4, 33.65], [4.61, 7.25, 32.46], [1.42, 10.6, 43.87], [6.11, 9.8, 41.62], [1.42, 8.96, 40.46], [1.42, 10.66, 39.3], [6.1, 9.84, 37.04], [1.43, 10.63, 34.76], [1.43, 8.9, 33.64], [6.1, 9.77, 32.51], [2.99, 13.13, 43.87], [1.42, 12.32, 41.62], [2.98, 11.49, 40.46], [2.98, 13.19, 39.3], [1.42, 12.37, 37.04], [2.98, 13.14, 34.72], [2.98, 11.44, 33.55], [1.41, 12.27, 32.35], [4.55, 10.6, 43.87], [2.98, 9.8, 41.62], [4.54, 8.96, 40.46], [4.54, 10.66, 39.3], [2.98, 9.84, 37.04], [4.54, 10.63, 34.77], [4.55, 8.9, 33.66], [3.01, 9.74, 32.47], [6.11, 13.13, 43.87], [4.54, 12.32, 41.62], [6.11, 11.49, 40.46], [6.1, 13.19, 39.3], [4.54, 12.37, 37.04], [6.1, 13.15, 34.74], [6.11, 11.46, 33.58], [4.55, 12.26, 32.37]], "largest_force_eV_per_A": 0.062}, "notes_on_the_results": {"warnings": ["The joined cell has rearranged, moving an atom of S in Cu₂HgSiS₄ by 1.9 Å, and another search could end elsewhere.", "The crystals have begun to react or mix, and the values include that. These atoms have lost at least half of their shortest bonds to their own crystal, and are bonded to the other: 3 S of Cu₂HgSiS₄ (from Cu to Ti) and 1 S of Cu₂HgSiS₄ (from Si to Ti)."]}, "run_times": ["structure search with the learned potential PET-MAD and D3 (224 atoms): 630 s on 16 vCPUs (AMD EPYC).", "r²SCAN+rVV10 potentials and edges of a bulk crystal in our DFT code (16 atoms): 8 s on 16 vCPUs (AMD EPYC).", "HSE06 band edges of a bulk crystal in our DFT code (16 atoms): 9 s on 16 vCPUs (AMD EPYC).", "r²SCAN+rVV10 relaxation of a slab in our DFT code, 3 runs (96 to 224 atoms): 53 to 2,001 s each on 16 vCPUs (AMD EPYC).", "r²SCAN+rVV10 single point of a slab in our DFT code (224 atoms): 390 s on 60 vCPUs (Intel Xeon).", "r²SCAN+rVV10 single point of a slab in our DFT code, 2 runs (96 to 128 atoms): 21 to 221 s each on 16 vCPUs (AMD EPYC, Intel Xeon)."]}